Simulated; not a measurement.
{"material": "Fm-3m LiBr(100) on P4/nmm BiOF(001)", "family": "junctions of semiconductors and insulators", "design": {"substrate": "BiOF", "film": "LiBr", "fit": 1}, "method": "One abrupt interface between two stoichiometric slabs in vacuum, at 0 K, with the film strained to the substrate. Indices are on the axes of each space group's standard setting. Each crystal was relaxed beforehand in r²SCAN+rVV10 in VASP. The learned potential PET-MAD ranked its faces and endings, and with D3 chose the arrangement, and but for magnetic metals and some other magnets set the film's thinning and inner displacements and each slab's far face, which DFT holds as they are. r²SCAN+rVV10 in our DFT code (PAW, 480 eV, dipole correction) relaxed up to 6 Å on each side of the interface, and the same atoms of each slab alone, for up to three pairs of endings. The values are those of the pair with the highest work of separation less the cost of its two cuts, which is the potential's less what the bare slabs gain in DFT. Band edges are those of the unstrained bulk crystals in HSE06, plus any spin–orbit shift, lined up by the atoms' potentials in each slab's middle, and followed to the interface along any field there. The spin–orbit shifts of BiOF are HSE06's own, on that build. They're how far the whole zone's edges move, against the mean potential, when the coupling is turned on. The spin–orbit shifts of LiBr are from r²SCAN in VASP.", "check_against_measurements": {"summary": "The valence offsets were compared with published measurements on 103 pairs, whatever face was measured, and the conduction offsets on 40, many of them derived from measured gaps. They were 0.91 and 0.93 eV off (root mean square). Half of the valence offsets were within 0.38 eV, but 19 missed by over 1 eV, and the worst by 3.9 eV. Sorted afterwards, those with a face that is said to be made neutral by a partly filled plane, or with a warning of a field, did no better than predicting no change, and those with a gap of over 6 eV were about 1.2 eV off. The work and the dipole are unchecked. About a fifth of the library was added after this comparison: most of its magnets, ordered alloys and semimetals, every crystal of over 24 atoms, and those with Pr, Nd or a noble gas.", "properties": {"valence offset": {"bar": "missed, with a mean error in a change of 0.92 eV, against a bar of 0.35 and 1.76 for predicting no change", "least_change_taken_as_resolved": "0.95 eV"}, "conduction offset": {"bar": "missed, with a mean error in a change of 0.70 eV, against a bar of 0.35 and 1.42 for predicting no change", "least_change_taken_as_resolved": "0.95 eV"}}}, "known_limit": "Our DFT code often warns that a k-mesh, which is shifted off Γ, lacks the crystal's symmetry. For 107 bulk crystals with that warning, the HSE06 gaps were within 0.1 eV of VASP's. Its effect on the slabs is untested.", "warnings": ["Nothing tests how far the two crystals would react in time, or whether this interface could be grown. Other faces, endings or oxygen contents can give very different values."], "caution": "Some of these results are doubtful; see the notes after them.", "substrate": {"formula": "BiOF", "space_group": "P4/nmm", "lattice_lengths_A": [3.729, 3.729, 6.179], "face": "(001)", "cells_in_the_ending": 1, "outer_planes_before_relaxing": "F, Bi at 0.8 Å, O₂ at 2.1 Å", "on_the_relaxed_bare_face": "each element's outermost atom lies at a depth of 0.0 Å for F, 0.8 Å for Bi and 2.1 Å for O", "hse06_gap_eV": 4.09, "r2scan_rvv10_gap_without_spin_orbit_coupling_eV": 3.78, "spin_orbit_coupling_included": true, "bare_ionisation_energy_eV": 7.48, "bare_electron_affinity_eV": 3.4}, "film": {"formula": "LiBr", "space_group": "Fm-3m", "lattice_lengths_A": [5.442, 5.442, 5.442], "face": "(100)", "cells_in_the_ending": 1, "outer_planes_before_relaxing": "LiBr, LiBr at 2.7 Å", "on_the_relaxed_bare_face": "each element's outermost atom lies at a depth of 0.0 Å for Br and 0.3 Å for Li", "note": "The lattice lengths are the unstrained crystal's, and the bare levels the strained film's.", "hse06_gap_eV": 6.13, "r2scan_rvv10_gap_without_spin_orbit_coupling_eV": 5.91, "spin_orbit_coupling_included": true, "bare_ionisation_energy_eV": 7.09, "bare_electron_affinity_eV": 0.96}, "fit": "1 cell of LiBr(100) on 1 of BiOF(001), with [01-1] along [100], in 13.9 Å² and 32 atoms; the film is strained by −3.1% and −3.1% in the plane and +2.4% along its normal", "values": {"valence_offset_eV": 1.43, "conduction_offset_eV": 3.47, "work_of_separation_J_per_m2": 0.72, "shortest_distance_across_A": 1.95, "interface_dipole_eV": 1.04, "alignment": "staggered (type II), with the lower conduction edge in BiOF and the higher valence edge in LiBr"}, "standard_errors": {}, "definitions": {"valence_offset_eV": "The film's valence edge less the substrate's.", "conduction_offset_eV": "The film's conduction edge less the substrate's.", "work_of_separation_J_per_m2": "The energy to part the interface into two relaxed slabs, with the film still strained.", "shortest_distance_across_A": "The shortest distance between an atom of the substrate and one of the film.", "interface_dipole_eV": "How far joining raises the film's levels against the substrate's, from where a common vacuum level puts them."}, "search": ["the learned potential PET-MAD, with D3's dispersion, relaxed 32 placings, and has a work of separation of 0.81 J/m² for this one", "BiOF ends, before relaxing and in one cell of its face, in F, Bi at 0.8 Å, O₂ at 2.1 Å", "LiBr ends, before relaxing and in one cell of its face, in LiBr, LiBr at 2.7 Å"], "other_endings": [], "bonding": "shortest distance across 1.95 Å (Li–F, the film's atom first); contacts within 1.17 times their covalent radii and 0.7 Å of both atoms' shortest: Li–F 7.2 per nm² at 1.95 Å", "structure": {"cell_A": [[3.729, 0.0, 0.0], [0.0, 3.729, 0.0], [0.0, 0.0, 50.4]], "symbols": "F Bi O O Bi F F Bi O O Bi F F Bi O O Bi F Li Br Li Br Li Br Li Br Li Br Li Br Li Br", "substrate_atoms": 18, "positions_from_the_learned_potential_A": [[2.0, 0.17, 7.39], [3.63, 1.75, 8.21], [3.71, 3.71, 9.52], [1.84, 1.85, 9.52], [1.82, 3.67, 10.81], [0.05, 1.94, 11.68], [1.86, 0.0, 13.56], [0.0, 1.86, 14.41], [0.0, 0.0, 15.71], [1.86, 1.86, 15.71], [1.86, 0.0, 17.01], [0.0, 1.86, 17.86], [1.94, 0.03, 19.76], [3.67, 1.85, 20.61], [3.71, 0.0, 21.91], [1.84, 1.87, 21.9], [1.82, 3.71, 23.2], [0.06, 1.93, 24.11], [0.04, 1.92, 42.75], [1.91, 0.06, 43.01], [1.9, 0.06, 40.29], [0.03, 1.92, 40.17], [0.03, 1.93, 37.44], [1.9, 0.06, 37.44], [1.9, 0.06, 34.65], [0.03, 1.93, 34.65], [0.03, 1.93, 31.87], [1.9, 0.06, 31.87], [1.9, 0.06, 29.14], [0.04, 1.92, 29.11], [0.04, 1.91, 26.03], [1.91, 0.05, 26.38]], "relaxed_positions_A": [[2.0, 0.17, 7.39], [3.63, 1.75, 8.21], [3.71, 3.71, 9.52], [1.84, 1.85, 9.52], [1.82, 3.67, 10.81], [0.05, 1.94, 11.68], [1.86, 0.0, 13.56], [0.0, 1.86, 14.41], [0.0, 0.0, 15.71], [1.86, 1.86, 15.71], [1.86, 0.0, 17.01], [0.0, 1.86, 17.86], [1.88, 0.02, 19.74], [3.71, 1.87, 20.6], [3.72, 0.01, 21.89], [1.86, 1.87, 21.89], [1.84, 3.72, 23.18], [0.04, 1.91, 24.1], [0.04, 1.92, 42.78], [1.91, 0.05, 43.04], [1.9, 0.06, 40.32], [0.03, 1.92, 40.2], [0.04, 1.92, 37.47], [1.9, 0.06, 37.47], [1.9, 0.06, 34.68], [0.04, 1.92, 34.68], [0.04, 1.92, 31.9], [1.9, 0.06, 31.9], [1.9, 0.06, 29.19], [0.04, 1.92, 29.1], [0.04, 1.91, 26.04], [1.9, 0.05, 26.36]], "largest_force_eV_per_A": 0.071}, "notes_on_the_results": {"warnings": ["The comparison with measurements had no search of the whole zone, and took every spin–orbit shift from r²SCAN, so it doesn't test how the edges of BiOF are found here."]}, "run_times": ["structure search with the learned potential PET-MAD and D3 (32 atoms): 137 s on 16 vCPUs (AMD EPYC).", "r²SCAN+rVV10 potentials and edges of a bulk crystal in our DFT code, 2 runs (2 to 6 atoms): 4 to 5 s each on 16 vCPUs (AMD EPYC).", "HSE06 band edges of a bulk crystal in our DFT code, 2 runs (2 to 6 atoms): 5 to 6 s each on 16 vCPUs (AMD EPYC).", "r²SCAN+rVV10 relaxation of a slab in our DFT code, 3 runs (14 to 32 atoms): 17 to 36 s each on 16 vCPUs (Intel Xeon).", "r²SCAN+rVV10 single point of a slab in our DFT code, 3 runs (14 to 32 atoms): 11 to 28 s each on 16 vCPUs (Intel Xeon).", "HSE06 band edges of BiOF, at listed points and over the zone, in our DFT code (6 atoms): 12 s on 16 vCPUs (AMD EPYC).", "HSE06 band edges of BiOF over the zone, without and with spin–orbit coupling, each started from r²SCAN, in our DFT code (6 atoms): 38 s on 16 vCPUs (Intel Xeon).", "HSE06 band edges of LiBr, at listed points and over the zone, in our DFT code (2 atoms): 9 s on 16 vCPUs (AMD EPYC)."]}